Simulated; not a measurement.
{"formula": "TaNb2", "space_group": "Cmmm", "property": "plasma frequency and Fermi velocity", "method": {"name": "r²SCAN", "program": "The DFT code and BoltzTraP2 26.3.1", "known_error": "In our tests on 28 metals, its plasma frequencies missed the measured ones by 13% in the median and were mostly too high, most of all in the magnets Fe and FeSn, at 1.7 and 2.6 times the measured."}, "notes": ["BoltzTraP2 interpolated the bands from 2106 irreducible k-points. The sums over the Fermi surface are at 300 K, without spin–orbit coupling. The plasma frequency is Drude's, unscreened. All electrons are taken to have one mean free path λ, which isn't calculated. Correlations that make electrons heavier are left out."], "structure": {"cell": {"a": 4.685, "b": 13.985, "c": 3.302}, "sites": [["Ta", "4i", 0, 0.3307, 0], ["Nb", "2a", 0, 0, 0], ["Nb", "2c", 0.5, 0, 0.5], ["Nb", "4j", 0, 0.1646, 0.5]], "relaxed_in": "r²SCAN", "starting_structure": "a guess, made by putting other elements into another crystal's structure, and relaxing or resizing it with learned potentials"}, "values": {"plasma_frequency_eV": 7.6, "rms_fermi_velocity_1e5_m_per_s": 5.43, "resistivity_times_mean_free_path_1e-16_ohm_m2": 4.94, "lowest_plasma_frequency_eV": 7.13, "highest_plasma_frequency_eV": 8.37, "resistivity_times_mean_free_path_along_best_axis_1e-16_ohm_m2": 4.07, "resistivity_times_mean_free_path_along_worst_axis_1e-16_ohm_m2": 5.6}, "ground_state": {"method": "r²SCAN", "program": "dft", "energy_above_hull_meV_per_atom": 5, "magnetic_order": "none"}, "notes_on_the_results": {"notes": ["The plasma frequency is 8.37 eV along c, 7.24 along b and 7.13 along a, with a root mean square of 7.60. On their own k-mesh, these sums have 1.35 states per eV and atom at the Fermi level.", "The resistivity times λ is 4.07 × 10⁻¹⁶ Ω m² along c, 5.47 along b and 5.60 along a, with a harmonic mean of 4.94."]}, "run_times": {"this_property": ["r²SCAN single point with band energies (6 atoms, 384 k-points, bands at 126 k-points): 13 s on 4 vCPUs (AMD EPYC).", "r²SCAN single point with band energies, 7 runs (6 atoms, 384 k-points): from 6 s (bands at 318 k-points) to 12 s (bands at 1,053 k-points) on 16 vCPUs (AMD EPYC), summing to 64 s.", "BoltzTraP2, band interpolation and Boltzmann transport, 4 runs (6 atoms, 8 bands): from 9 s (126 irreducible k-points) to 30 s (2,106 irreducible k-points) on 4 vCPUs (AMD EPYC), summing to 59 s.", "Together these used 22 vCPU-minutes."]}}